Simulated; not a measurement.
{"formula": "Hf2Zn3Al", "space_group": "Fmmm", "property": "Bader charges", "method": {"name": "r²SCAN, with Bader's analysis of the density", "program": "our DFT code", "known_error": "In our tests on over 100 crystals, our DFT code's and VASP's mean charges of an element differed by 0.01 e in the median, and by about 0.3 e at most, in perchlorates, where our DFT code's match a calculation with all the electrons."}, "notes": ["Sites are numbered by element in the order of the structure's list, and are given only where an element's atoms differ by 0.05 e or more.", "A Bader charge is not an oxidation state: in a salt it's usually smaller, and in an alloy it also counts how the atoms share the space.", "Our own script averages the atoms' charges, and gives any maximum of the density on a bond between two like atoms of a non-metal or metalloid to those atoms.", "Electrons between the atoms, as in an electride, count as an atom's unless the density has a maximum there.", "The values leave out spin–orbit coupling."], "structure": {"cell": {"a": 6.294, "b": 8.579, "c": 14.857}, "sites": [["Hf", "8f", 0.25, 0.25, 0.25], ["Hf", "8g", 0.2484, 0, 0], ["Zn", "8i", 0, 0, 0.1655], ["Zn", "16m", 0, 0.2483, 0.0827], ["Al", "8i", 0, 0, 0.3335]], "relaxed_in": "r²SCAN", "starting_structure": "a guess, made by putting other elements into a known structure and scaling its cell"}, "values": {"mean_charges_e": {"Hf": 1.26, "Zn": -0.93, "Al": 0.28}, "charges_of_unlike_sites_e": {"Hf1": 1.23, "Hf2": 1.29}, "mean_basin_volumes_Å3": {"Hf": 15.9, "Zn": 18.1, "Al": 14.3}}, "ground_state": {"method": "r²SCAN", "program": "our DFT code", "energy_above_hull_meV_per_atom": 9, "magnetic_order": "none"}, "run_times": {"this_property": ["Our DFT code, r²SCAN single point with Bader charges (12 atoms, 504 k-points): 28 s on 16 vCPUs (Intel Xeon)."]}}